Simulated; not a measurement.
{"title": "Te (adatom) + As (top layer) → Te (top layer) + As (adatom), on InAs(110)", "sort": "incorporation of an adatom", "process": "epitaxy on InAs from the vapour, or its doping, pretreatment or contamination", "equation": "Te (adatom) + As (top layer) → Te (top layer) + As (adatom)", "surface": "InAs(110): unreconstructed, and the face of cleavage rather than the usual one of growth. It is clean.", "series": [{"series": "incorporation of an adatom, as the dopant changes (its sublattice: anion sites; crystal: InAs; face: (110); cover: none)", "what_changes": "the dopant", "here": "Te"}, {"series": "incorporation of an adatom, as the crystal changes (dopant: Te; its sublattice: anion sites; face: (110); cover: none)", "what_changes": "the crystal", "here": "InAs"}], "method": {"slab": "The slab has 5 atomic layers, and was built at the bulk's r²SCAN+rVV10 lattice constants. Its lowest layer is held, as is the underside's ending of H. The top's reconstruction and cover were chosen, and weren't tested against others. For this record DFT relaxed all but the 24 held atoms of the slab's 73 (In₃₀As₃₀H₁₂Te), in a periodic cell of 12.90 by 12.17 Å at 90° (1.57 nm²) that is 25 Å high.", "dft": "Plane-wave PAW DFT in our DFT code, with a cutoff of 510 eV (around which the plane waves fade out), a 2×2 mesh of k-points shifted from Γ by 0.5 and 0.5 of a step, Gaussian smearing of 0.02 eV and a dipole correction. Structures were converged on r²SCAN+rVV10's own forces, to 0.03 eV/Å unless a doubt says otherwise, by our optimiser, in which a learned potential only chooses the next point. Each energy is then a single point with a search for lower electronic states, magnetic ones included. The values in HSE06-D3(BJ), rev-vdW-DF2, RPBE and ωB97M-V are such single points on r²SCAN+rVV10's structures, and not those methods' own minima or saddles. RPBE has no dispersion term, so can put a state that dispersion binds, as it does a large adsorbed molecule, far too high.", "search": "Where a state's sites or forms were searched, that was done with the potential PET-MAD (PET-MAD-S 1.6, learned from r²SCAN without spin), with D3(BJ) added. DFT relaxed the lowest few, and its lowest is given, passing over any that were seen to have split or swapped atoms. A lower form may exist."}, "known_errors": ["This sort of energy hasn't been checked against measurements.", "On our structures, mostly of non-metals, VASP's single points repeated 133 of r²SCAN+rVV10's barriers to 0.008 eV on average (1% of their mean size), and 159 reaction energies to 0.012 eV (1%). A finer k-mesh moved such values by under 0.01 eV on average (under 1%), and by 0.17 eV at most.", "Energies are electronic ones, extrapolated to no smearing, with no zero-point, thermal or entropy terms and no spin–orbit coupling. They hold for this slab and coverage, and the slab's size wasn't varied for this case."], "values": [{"quantity": "incorporation energy", "definition": "The change in energy as an adatom of Te and one As atom of the top layer swap roles, which is negative where that is favoured. Each adatom is in the lowest place that was found near the site, other than those in which it enters the lattice, which can be lower. No path between the two was calculated.", "eV": {"r²SCAN+rVV10": 0.11, "HSE06-D3(BJ)": 0.11, "rev-vdW-DF2": 0.09, "RPBE": 0.1, "ωB97M-V": 0.14}, "agreement": "The slab's 4 methods with dispersion agree on the sign, and span 0.05 eV, or 45% of r²SCAN+rVV10's value. RPBE, without dispersion, has the same sign as r²SCAN+rVV10."}], "states": {"about": "All of these are r²SCAN+rVV10's, unless a key names another method. An atom's number is its place in the cell, and a bonded neighbour is any atom within about 1.3 times the sum of the covalent radii, which at a saddle can be a mere contact. A slab's gap and edges are those of the whole thin slab at its k-points, surface states and underside included, so they aren't the material's own. Those points omit Γ, so they can overstate even the slab's gap, and serve only to compare states. The dipole is the whole cell's, and is positive where its positive end is on top.", "each": [{"state": "Te as an adatom", "formula": "In₃₀As₃₀H₁₂Te", "forms_relaxed_by_dft": 3, "bonded_neighbours_Å": {"Te73": "As5 2.63, In3 3.23, In2 3.24", "As4": "In8 2.56, In7 2.62, In16 2.68"}, "bader_charges_e": {"Te73": -0.34, "As4": -0.64}, "gap_eV": {"r²SCAN+rVV10": 1.38, "HSE06-D3(BJ)": 1.75}, "band_edges_from_the_vacuum_eV": {"r²SCAN+rVV10": {"highest_filled": -5.39, "lowest_empty": -4.01}, "HSE06-D3(BJ)": {"highest_filled": -5.56, "lowest_empty": -3.81}}, "dipole_e_Å": 0.02, "positions_Å": "In2 4.51 -0.19 15.80; In3 8.39 -0.18 15.81; As4 2.07 4.12 16.30; As5 6.46 4.20 15.96; In7 0.01 5.54 15.55; In8 4.13 5.47 15.58; In16 2.15 2.92 13.90; Te73 6.46 1.94 17.30"}, {"state": "Te in the top layer, and the As atom that it displaced as an adatom nearby", "formula": "In₃₀As₃₀H₁₂Te", "forms_relaxed_by_dft": 8, "bonded_neighbours_Å": {"As73": "As11 2.49, In8 2.74, In9 2.88", "Te4": "In7 2.81, In16 2.86, In8 3.16"}, "bader_charges_e": {"As73": -0.38, "Te4": -0.62}, "gap_eV": {"r²SCAN+rVV10": 1.23, "HSE06-D3(BJ)": 1.59}, "band_edges_from_the_vacuum_eV": {"r²SCAN+rVV10": {"highest_filled": -5.2, "lowest_empty": -3.97}, "HSE06-D3(BJ)": {"highest_filled": -5.37, "lowest_empty": -3.78}}, "dipole_e_Å": -0.01, "positions_Å": "Te4 2.31 4.63 16.28; In7 -0.23 5.69 15.66; In8 4.96 6.31 15.96; In9 8.30 6.15 15.98; As11 6.51 10.12 16.00; In16 2.21 2.92 13.99; As73 6.60 8.02 17.35"}]}, "run_times": ["relaxations with the learned potential PET-MAD and D3(BJ), 2 runs (73 atoms): 77 to 147 s each on 8 vCPUs (AMD EPYC).", "r²SCAN+rVV10 relaxation in our DFT code, with the learned potential PET-MAD choosing the steps, 11 runs (73 atoms): 69 to 494 s each on 16 vCPUs (AMD EPYC, Intel Xeon).", "r²SCAN+rVV10 single point in our DFT code, with a search for lower electronic states, 11 runs (73 atoms): 145 to 284 s each on 16 vCPUs (AMD EPYC, AMD EPYC 9755, Intel Xeon 6975P-C, Intel Xeon Platinum 8488C).", "rev-vdW-DF2 single point in our DFT code, with a search for lower electronic states, 2 runs (73 atoms): 163 to 192 s each on 16 vCPUs (Intel Xeon 6975P-C).", "RPBE single point in our DFT code, with a search for lower electronic states, 2 runs (73 atoms): 130 to 180 s each on 16 vCPUs (Intel Xeon 6975P-C, Intel Xeon Platinum 8488C).", "HSE06-D3(BJ) single point in our DFT code, with a search for lower electronic states (73 atoms): 25 s on one H100.", "ωB97M-V single point in our DFT code, with a search for lower electronic states (73 atoms): 74 s on one H100.", "HSE06-D3(BJ) single point in our DFT code, with a search for lower electronic states (73 atoms): 1,384 s on 16 vCPUs (AMD EPYC 9755).", "ωB97M-V single point in our DFT code, with a search for lower electronic states (73 atoms): 7,660 s on 16 vCPUs (Intel Xeon Platinum 8488C)."]}